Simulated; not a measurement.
{"formula": "La12SnGe4S28", "space_group": "P1", "property": "effective masses", "method": {"name": "r²SCAN without spin–orbit coupling or phonons, as the bare bands' conductivity masses, averaged over each edge's carriers at 300 K", "program": "The DFT code and BoltzTraP2 26.3.1"}, "notes": ["A carrier's mass is the harmonic mean over directions.", "The distance to the next band is the least at one k-point, among the states within 0.1 eV of the edge.", "A density-of-states mass gives the effective density of states at 300 K, and can lie under the conductivity mass where a band isn't parabolic.", "The calculated cell is nearly 2 copies of a smaller one. That folds the bands, so the next band can be the same one, brought from another wavevector.", "The remaining notes are on the crystal's structure and ground state.", "The gap in r²SCAN is typically 20 to 30% too narrow, by our tests."], "caution": "Some of these results are doubtful; see the notes after them.", "values": {"electron_mass_mₑ": 3.3, "electron_masses_by_direction_mₑ": {"at 21° from [111]": 2.5, "at 19° from [1−1−1]": 2.7, "at 9° from b": 7.3}, "electron_density_of_states_mass_mₑ": 2.5, "effective_density_of_conduction_states_at_300_K_per_cm3": 9.9e+19, "distance_to_the_next_conduction_band_eV": 0.51, "hole_mass_mₑ": 5.9, "hole_masses_by_direction_mₑ": {"at 8° from a": 3.4, "at 22° from the normal to the ab plane": 7.4, "at 14° from the normal to the ac plane": 12}, "hole_density_of_states_mass_mₑ": 7.1, "effective_density_of_valence_states_at_300_K_per_cm3": 4.7e+20, "distance_to_the_next_valence_band_eV": 0.01}, "structure": {"cell": {"a": 10.39, "b": 11.766, "c": 11.932, "alpha": 119.5, "beta": 115.82, "gamma": 90.01}, "sites": [["La", "1a", 0, 0, 0], ["La", "1a", 0.008, 0.4937, 0.0226], ["La", "1a", 0.247, 0.6051, 0.7129], ["La", "1a", 0.2639, 0.099, 0.7378], ["La", "1a", 0.3536, 0.3717, 0.2502], ["La", "1a", 0.3641, 0.8495, 0.2355], ["La", "1a", 0.4748, 0.7794, 0.5913], ["La", "1a", 0.4961, 0.3056, 0.6118], ["La", "1a", 0.7628, 0.7997, 0.1346], ["La", "1a", 0.7839, 0.3177, 0.1437], ["La", "1a", 0.8926, 0.2478, 0.4988], ["La", "1a", 0.9014, 0.7273, 0.4876], ["Sn", "1a", 0.1304, 0.0617, 0.3689], ["Ge", "1a", 0.461, 0.4621, 0.0342], ["Ge", "1a", 0.4643, 0.9663, 0.0372], ["Ge", "1a", 0.7893, 0.0478, 0.696], ["Ge", "1a", 0.8018, 0.5544, 0.7063], ["S", "1a", 0.0129, 0.0092, 0.7671], ["S", "1a", 0.0264, 0.5206, 0.792], ["S", "1a", 0.0362, 0.2956, 0.1024], ["S", "1a", 0.0428, 0.8266, 0.1298], ["S", "1a", 0.2125, 0.2973, 0.6109], ["S", "1a", 0.2205, 0.8123, 0.6296], ["S", "1a", 0.2363, 0.3467, 0.9524], ["S", "1a", 0.2391, 0.8533, 0.9581], ["S", "1a", 0.2887, 0.1362, 0.2869], ["S", "1a", 0.2976, 0.6352, 0.2755], ["S", "1a", 0.3698, 0.0207, 0.5212], ["S", "1a", 0.3922, 0.5184, 0.5429], ["S", "1a", 0.4553, 0.6423, 0.0223], ["S", "1a", 0.4702, 0.1573, 0.049], ["S", "1a", 0.5416, 0.3155, 0.8894], ["S", "1a", 0.545, 0.8206, 0.8936], ["S", "1a", 0.605, 0.5009, 0.2585], ["S", "1a", 0.6089, 0.0032, 0.2625], ["S", "1a", 0.6498, 0.3673, 0.4816], ["S", "1a", 0.6494, 0.8598, 0.4727], ["S", "1a", 0.7054, 0.0434, 0.8375], ["S", "1a", 0.7301, 0.5544, 0.8574], ["S", "1a", 0.7947, 0.2366, 0.7024], ["S", "1a", 0.7958, 0.7363, 0.7005], ["S", "1a", 0.8672, 0.5966, 0.1986], ["S", "1a", 0.8877, 0.0976, 0.2103], ["S", "1a", 0.9558, 0.476, 0.4604], ["S", "1a", 0.9787, 0.9885, 0.4561]], "relaxed_in": "r²SCAN", "starting_structure": "a guess, made by putting other elements into another crystal's structure, and relaxing or resizing it with learned potentials"}, "ground_state": {"method": "r²SCAN", "program": "dft", "energy_above_hull_meV_per_atom": 0, "magnetic_order": "none"}, "notes_on_the_results": {"on_the_method": {"known_error": "We have no test on bands as narrow as its electrons' and holes', whose masses depend strongly on the functional, and whose real carriers often hop as small polarons."}}, "run_times": {"this_property": ["r²SCAN single point with band energies, 7 runs (45 atoms, 12 k-points): from 19 s (bands at 1 k-point) to 9.1 min (bands at 320 k-points) on 16 vCPUs (AMD EPYC), summing to 31 min.", "BoltzTraP2, band interpolation and Boltzmann transport (45 atoms, 8 bands, 501 irreducible k-points): 10 s on 4 vCPUs (Intel Xeon).", "Together these used 8.2 vCPU-hours."]}}